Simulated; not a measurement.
{"series": "Single impacts of Ar at 15 eV on W(110), along the normal, aimed at a point 0.1 Å from the middle of the widest gap between the top atoms", "what_changes": "the surface's ending or coverage, and with it the atoms at the aim", "about": "These values are gathered from the members' own records, and the series may have further members that aren't given here. A pair of members is compared in the methods that have both. The methods disagree on it if two put it in opposite orders, each by more than any stated margin, and it's otherwise too close to tell if one is within that margin. Signs are counted likewise. A percentage is null where the mean size is within the margin. Agreement between methods doesn't show that they're right.", "quantities": [{"quantity": "the share of its energy that the projectile takes away, in %", "methods_and_checks": [{"for": ["bare W(110)"], "about": "Each value is from one trajectory of a neutral atom into a slab at rest, by Born–Oppenheimer dynamics in VASP in the functional that is named. In r²SCAN this method passed our check against measured scattering and trapping of noble gases on Pt and W, which doesn't test damage or sputtering. The periodic cells are small, which can change what leaves and the damage. Such cells were tested against much larger ones with Ar, on a learned potential. Where either cell lost an atom off its top, both lost as many in about 70%. The counts of broken bonds differed by 28% of their mean. Bonds are judged by distance."}, {"for": ["bare W(110), after adding 14.2 F per nm²", "bare W(110), after adding 14.2 O per nm²"], "about": "Each value is from one trajectory of a neutral atom into a slab at rest, by Born–Oppenheimer dynamics in VASP in the functional that is named. It hasn't been checked against measurements. The periodic cells are small, which can change what leaves and the damage. Such cells were tested against much larger ones with Ar, on a learned potential. Where either cell lost an atom off its top, both lost as many in about 70%. The counts of broken bonds differed by 28% of their mean. Bonds are judged by distance."}], "members": [{"member": "bare W(110)", "note": "In r²SCAN: The Ar is reflected, and keeps 6.77 eV (45.1% of its energy). Nothing else leaves within 174 fs. No bond is left broken or new.", "r²SCAN": 45.1}, {"member": "bare W(110), after adding 14.2 F per nm²", "note": "In r²SCAN: The Ar is reflected, and keeps 5.17 eV (34.4% of its energy). Nothing else leaves within 180 fs. Once relaxed, atoms of the slab that have moved by over 1 Å: 1 F (it began 1.6 Å above the host's top). The furthest move is 1.08 Å. Bonds between its remaining atoms that are broken: 1 W–F. New ones: 1 W–F (2.18 Å).", "r²SCAN": 34.4}, {"member": "bare W(110), after adding 14.2 O per nm²", "note": "In r²SCAN: The Ar is reflected, and keeps 6.31 eV (42.1% of its energy). Nothing else leaves within 273 fs. No bond is left broken or new.", "r²SCAN": 42.1}]}, {"quantity": "the projectile's greatest depth beneath the top layer of W atoms, in Å", "methods_and_checks": [{"for": ["bare W(110)"], "about": "Each value is from one trajectory of a neutral atom into a slab at rest, by Born–Oppenheimer dynamics in VASP in the functional that is named. In r²SCAN this method passed our check against measured scattering and trapping of noble gases on Pt and W, which doesn't test damage or sputtering. That layer's height is the one above which the slab at rest has about one such atom per 30 Å²."}, {"for": ["bare W(110), after adding 14.2 F per nm²", "bare W(110), after adding 14.2 O per nm²"], "about": "Each value is from one trajectory of a neutral atom into a slab at rest, by Born–Oppenheimer dynamics in VASP in the functional that is named. It hasn't been checked against measurements. That layer's height is the one above which the slab at rest has about one such atom per 30 Å²."}], "members": [{"member": "bare W(110)", "note": "Its highest W, which is bonded to 10 W, lies 0.0 Å above that layer, and its highest atom of any kind 0.0 Å.", "r²SCAN": -0.78}, {"member": "bare W(110), after adding 14.2 F per nm²", "note": "Its highest W, which is bonded to 10 W and 3 F, lies 0.0 Å above that layer, and its highest atom of any kind 1.6 Å.", "r²SCAN": -1.4}, {"member": "bare W(110), after adding 14.2 O per nm²", "note": "Its highest W, which is bonded to 10 W and 3 O, lies 0.0 Å above that layer, and its highest atom of any kind 1.2 Å.", "r²SCAN": -1.64}]}, {"quantity": "the greatest kinetic energy of any of the slab's atoms, in eV", "methods_and_checks": [{"for": ["bare W(110)"], "about": "Each value is from one trajectory of a neutral atom into a slab at rest, by Born–Oppenheimer dynamics in VASP in the functional that is named. In r²SCAN this method passed our check against measured scattering and trapping of noble gases on Pt and W, which doesn't test damage or sputtering."}, {"for": ["bare W(110), after adding 14.2 F per nm²", "bare W(110), after adding 14.2 O per nm²"], "about": "Each value is from one trajectory of a neutral atom into a slab at rest, by Born–Oppenheimer dynamics in VASP in the functional that is named. It hasn't been checked against measurements."}], "members": [{"member": "bare W(110)", "r²SCAN": 2.09}, {"member": "bare W(110), after adding 14.2 F per nm²", "r²SCAN": 2.6}, {"member": "bare W(110), after adding 14.2 O per nm²", "r²SCAN": 1.27}]}, {"quantity": "the potential energy at the step with the greatest force on the projectile, in eV", "methods_and_checks": ["Single points in VASP on structures from one r²SCAN trajectory for each member, counted from the slab at rest and the projectile far away. All the methods share those structures, and what an impact leaves is partly chance, so their agreement doesn't make a jump between members a trend. No such energy has been checked against a measurement."], "members": [{"member": "bare W(110)", "r²SCAN": 12.2, "r²SCAN+rVV10": 11.96, "PBEsol": 11.15, "RPBE": 13.13}, {"member": "bare W(110), after adding 14.2 F per nm²", "r²SCAN": 10.2, "r²SCAN+rVV10": 9.92, "PBEsol": 9.53, "RPBE": 11.48}, {"member": "bare W(110), after adding 14.2 O per nm²", "r²SCAN": 10.9, "r²SCAN+rVV10": 10.64, "PBEsol": 10.08, "RPBE": 11.74}], "agreement": {"margin": 0.2, "all methods": {"on_each_member's_sign": {"agree": 3, "disagree": 0}, "on_each_pair's_order": {"agree": 3, "disagree": 0}}, "r²SCAN+rVV10 against r²SCAN": {"on_each_member's_sign": {"agree": 3, "disagree": 0}, "on_each_pair's_order": {"agree": 3, "disagree": 0}, "mean_difference": -0.26, "mean_absolute_difference_as_percent_of_the_mean_size": 2.3, "mean_absolute_difference_in_changes_between_members_as_percent_of_their_mean_size": 2.0}, "PBEsol against r²SCAN": {"on_each_member's_sign": {"agree": 3, "disagree": 0}, "on_each_pair's_order": {"agree": 3, "disagree": 0}, "mean_difference": -0.847, "mean_absolute_difference_as_percent_of_the_mean_size": 7.6, "mean_absolute_difference_in_changes_between_members_as_percent_of_their_mean_size": 19.0}, "RPBE against r²SCAN": {"on_each_member's_sign": {"agree": 3, "disagree": 0}, "on_each_pair's_order": {"agree": 3, "disagree": 0}, "mean_difference": 1.02, "mean_absolute_difference_as_percent_of_the_mean_size": 9.2, "mean_absolute_difference_in_changes_between_members_as_percent_of_their_mean_size": 22.0}}}]}